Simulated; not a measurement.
{"property": "local vibrational modes of a defect", "host": "β-Si₃N₄", "formula": "Si3N4", "defect": "P on a site of Si paired with Ti on a site of Si", "symbol": "P_Si–Ti_Si", "charge": "-2", "space_group_of_the_host": "P6_3/m", "series": ["Local modes of P on a site of Si paired with another defect, in β-Si₃N₄", "Local modes of P_Si–Ti_Si in β-Si₃N₄, by charge", "Local modes of P_Si–Ti_Si(-2) across hosts"], "method": "Every value is calculated by DFT, and not measured, in the plane-wave PAW program VASP 6.6.1, and is in the meta-GGA r²SCAN unless it's under another method's name. The cell has 84 sites, on the lattice of r²SCAN in our DFT code, with one mean-value k-point, a cutoff of 500 eV and the PAW files N_GW_new, P_GW, Si and Ti_sv_GW. Its charge has a uniform background, and its forces no correction for that. Each run began with a rough one in PBEsol, from neutral atoms, whose mismatch in charge can set off a BRMIX warning there. The form and spin that it starts from were the lowest at this charge in HSE06, in a search of many sites, shapes and spins in our DFT code, on an earlier build, in which this charge is stable for some Fermi levels. That leaves out states whose carrier spreads into the host's bands. Such a search misses a lower form in about 4% of cases. r²SCAN relaxed that start, and moved the light atom (P#1) by ±0.02 Å along three axes. The other force constants began as the perfect supercell's in r²SCAN, with guessed springs for new bonds. Those that a local mode needs were then calculated, by further moves along it, until at least 95% of it lay along calculated moves. That analysis is by our own code. To compare methods, the screened hybrid HSE06 and the GGAs PBEsol and RPBE were each set to relax the defect in that cell, and to move it there along the highest of those modes, up to three (only the highest of a degenerate set), allowing for a small change in their shape. All keep that one lattice. Each method's own would change its values. There is no dispersion term, spin–orbit coupling, temperature or zero-point expansion of the lattice.", "lab_check": "For modes of heavier atoms, r²SCAN passed a check against 45 measured lines in semiconductors, with none in an oxide. It found no mode for one. Its harmonic values of the rest were 2.0% off on average and 9% at worst, and its changes between defects in one host were 8% off, with the right sign in 269 of the 270 that were over 3%. HSE06 was about 2% off, and PBEsol and RPBE 3 to 4% too low. Over both H and heavier atoms, 45 isotope shifts were 4.6% off. Most of the measured lines were read in abstracts, reviews and tables, and no mode in a gap of the host's bands was among them.", "known_error": "In 95 defects in oxides, nitrides and other crystals with wide gaps, a cell of about twice this size changed local modes by 0.5% on average and 2.6% at most, but for one that relaxed otherwise. A 2×2×2 k-mesh changed those of about 120 defects by 0.2% on average and 3% at most. Harder PAW files at 950 eV changed 115 defects' modes by 0.5% on average and 7% at most. Moving every atom changed three defects' by at most 0.2%. A mode near a band's edge can count as local in one cell and not in another, and one can be missed if it's weakly localised, above all in a gap, or if it lies mostly on a displaced neighbour. Under 1,000 cm⁻¹ HSE06's values, which come from its forces, are now and then rough. ", "definitions": "A local mode here lies outside the perfect crystal's phonon bands (over 1% above their top, or in a gap and 2.5% clear of them), and has at least 30% of its kinetic energy on the light atoms and their neighbours. The defect's other atoms may have modes of their own, which are given apart, and only where they were calculated and lie over 2% above the bands. The point group is that of the atoms within about 3 Å of the defect, to 0.05 Å. Modes that it makes degenerate are given as one, at their mean, since the cell's shape and its k-points can split them, and can lower the point group too. Wavenumbers are harmonic unless they're called anharmonic, and are for each element's commonest isotope. Whether a mode shows in infrared absorption or Raman scattering isn't calculated. A light atom's force constants and own wavenumbers are with every other atom held, along its three principal axes, and aren't lines of a spectrum. Its quartiles are those of the wavenumbers among which its kinetic energy along that axis is shared once all atoms move. Inside the host's bands these are rough, since they rest mostly on the perfect crystal's force constants, and are no sharp lines. A small v is a vacancy.", "structure_in_r²SCAN": {"shape": "One P lies between the sites, with 3 N at 1.66 to 1.77 Å. One Ti lies on a 4-fold site of Si, with 4 N at 1.93 to 2.00 Å. A 4-fold site of Si is empty, 1.49 Å from the P and 2.74 Å from the Ti. Those two atoms are 3.25 Å apart.", "point_group": "C1", "atoms_Å": {"P#1": "0.000 0.000 0.000", "N#2": "-0.128 -1.080 1.254", "N#3": "-1.446 0.970 0.104", "N#4": "-0.233 -1.092 -1.379", "Ti#5": "-1.221 -0.973 2.846", "Si#6": "-1.479 1.909 1.579"}, "largest_force_left_eV/Å": 0.006}, "electrons_in_r²SCAN": {"net_spin_μB": 1, "moments_in_the_atoms'_spheres_μB": {"Ti#5": 0.7}, "least_gap_within_one_spin_at_the_k_point_eV": 1.04, "energies_of_other_net_spins_above_it_unrelaxed_eV": {"3 μB": 3.09}}, "top_of_the_host's_phonon_bands_in_r²SCAN": "1121 cm⁻¹, from the force constants of a perfect cell of 168 sites. Those lack the long-range field of the longest longitudinal optical waves, which may lie higher, or in a gap. Without that field a gap among the optical bands can also close, and a mode in it then isn't listed.", "local_modes": [{"r²SCAN_wavenumber_cm⁻¹": 796, "degeneracy": 1, "lies": "in the gap between the host's phonon bands, from 735 to 854 cm⁻¹", "motion": "It's mostly a motion of other atoms, with under a tenth of its kinetic energy on P#1.", "shares_of_its_kinetic_energy": {"N#3": 0.49, "Si#6": 0.09, "N#2": 0.06, "P#1": 0.05}, "moves_for_a_longest_of_1": {"P#1": "0.11 -0.17 0.10", "N#2": "0.13 0.14 -0.30", "N#3": "-0.49 0.84 0.21", "N#4": "0.04 -0.08 -0.15", "Ti#5": "-0.03 0.00 0.04", "Si#6": "0.08 -0.19 -0.21"}, "changes_of_bonds_with_those_moves": {"P#1–N#2": -0.51, "P#1–N#3": 1.06, "P#1–N#4": 0.15}, "isotopes_in_r²SCAN": [{"change": "¹⁵N in place of ¹⁴N at N#3", "wavenumber_cm⁻¹": 783, "shift_cm⁻¹": -13.2}], "by_method_cm⁻¹": {"r²SCAN": 796, "HSE06": 807, "PBEsol": 787, "RPBE": 786}, "methods'_range_as_%_of_their_mean": 2.6}], "modes_above_the_bands_on_the_defect's_other_atoms": [{"r²SCAN_wavenumber_cm⁻¹": 1219, "atom_with_the_largest_share": "N (72%), 3.3 Å from the nearest light atom, with Si at 1.63 Å and Si at 1.63 Å"}], "light_atoms_in_r²SCAN": [{"atom": "P#1", "neighbours_Å": {"N#2": 1.66, "N#3": 1.744, "N#4": 1.775}, "principal_axes": [{"axis": "0.26 -0.81 0.53", "force_constant_eV/Å²": 34.2, "own_wavenumber_cm⁻¹": 548, "quartiles_cm⁻¹": [240, 530, 670]}, {"axis": "-0.65 0.26 0.72", "force_constant_eV/Å²": 25.9, "own_wavenumber_cm⁻¹": 477, "quartiles_cm⁻¹": [290, 360, 610]}, {"axis": "0.72 0.53 0.45", "force_constant_eV/Å²": 19.9, "own_wavenumber_cm⁻¹": 418, "quartiles_cm⁻¹": [210, 310, 540]}]}], "bonds_by_method_Å": {"P#1–N#2": {"r²SCAN": 1.66, "HSE06": 1.66, "PBEsol": 1.669, "RPBE": 1.67}}, "host_crystal": {"primitive_cell_Å": ["0.0000 0.0000 -2.9061", "3.8027 -6.5865 0.0000", "-7.6055 0.0000 0.0000"], "supercell_matrices": {"84 sites": [[2, 1, 0], [2, -1, -1], [-2, 0, -1]]}}, "run_times": ["r²SCAN relaxation, force constants and local modes, in VASP, in the small cell (84 atoms): 4,929 s on 16 vCPUs (AMD EPYC).", "HSE06 relaxation and displacements, in VASP, in the small cell (84 atoms): 3,436 s on 32 vCPUs (Intel Xeon).", "PBEsol relaxation and displacements, in VASP, in the small cell (84 atoms): 669 s on 16 vCPUs (AMD EPYC).", "RPBE relaxation and displacements, in VASP, in the small cell (84 atoms): 356 s on 16 vCPUs (AMD EPYC).", "r²SCAN single point at another spin, in VASP, in the small cell (84 atoms): 180 s on 16 vCPUs (AMD EPYC)."]}